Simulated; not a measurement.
{"material": "R-3m B₁₃C₂(01-12) on Pnma CaTiO₃(010)", "family": "metals on semiconductors and insulators", "design": {"substrate": "CaTiO3", "film": "B13C2", "fit": 1}, "method": "One abrupt interface between two stoichiometric slabs in vacuum, at 0 K, with the film strained to the substrate. Indices are on the axes of each space group's standard setting. Each crystal was relaxed beforehand in r²SCAN+rVV10 in VASP. The learned potential PET-MAD ranked its faces and endings, and with D3 chose the arrangement, and but for magnetic metals and some other magnets set the film's thinning and inner displacements and each slab's far face, which DFT holds as they are. r²SCAN+rVV10 in our DFT code (PAW, 480 eV, dipole correction) relaxed up to 6 Å on each side of the interface, and the same atoms of each slab alone, for up to three pairs of endings. The values are those of the pair with the highest work of separation less the cost of its two cuts, which is the potential's less what the bare slabs gain in DFT. Band edges are those of the unstrained bulk crystals in HSE06, plus any spin–orbit shift from r²SCAN in VASP, lined up by the atoms' potentials in each slab's middle, and followed to the interface along any field there.", "check_against_measurements": {"summary": "The barriers were compared with published measurements on 249 pairs, whatever face was measured and with a pair's two barriers related by its measured gap, and were 0.45 eV off for electrons and 0.53 for holes (root mean square), with the largest misses on wide gaps. Their differences between two substrates under one metal beat predicting none, though for electrons only narrowly without the gaps of over 5 eV, but those between two metals on one substrate didn't: they were 0.44 eV off against 0.38, though 70% of those measured at 0.2 eV or more had the right sign. The works were compared with those of 62 pairs, mostly from liquid drops on ceramics or glass and then raised by 28% (the median by which the solid metals' calculated surface energies exceed their liquids' measured surface tensions), and were 0.76 J/m² too high on average, most of all on nitrides, SiC and diamond, and their differences were worse than predicting none (1.04 against 0.54 J/m²). The dipole is unchecked. Where two metals' barriers were calculated to differ by 0.65 eV or more, the measured difference was typically a third of that, so a ranking of metals is the calculation's, and may not hold in real contacts. The 25 electron barriers that were calculated at 0.6 eV or less, with 1.5 eV or more for holes, were 0.5 eV too low on average. About a fifth of the library was added after this comparison: most of its magnets, ordered alloys and semimetals, every crystal of over 24 atoms, and those with Pr, Nd or a noble gas. Eleven electron barriers with those metals, seven of them Cr's, were then 0.77 eV off, or 0.43 without Cr on BN, which was 2.2 eV too low. Three more were stopped unfinished.", "properties": {"electron barrier": {"bar": "missed, with an error in a change of substrate of 0.63 eV, against a bar of 0.40 and 1.31 for predicting no change", "least_change_taken_as_resolved": "0.65 eV"}, "hole barrier": {"bar": "missed, with an error in a change of substrate of 0.80 eV, against a bar of 0.40 and 1.71 for predicting no change", "least_change_taken_as_resolved": "0.8 eV"}}, "failed": {"a barrier's change between two metals on one substrate": "an error of 0.44 eV, against a bar of 0.40 and 0.38 for predicting no change", "work of separation": "an error in a change of 1.04 J/m², against a bar of 0.45 and 0.54 for predicting no change"}}, "known_limit": "Against measurements of liquid metals on crystals with a gap, this method's works of separation did worse than predicting no change. They are those of ideal, clean faces, and can be many times the measured ones, above all on diamond, SiC and nitrides.", "warnings": ["Nothing tests how far the two crystals would react in time, or whether this interface could be grown. Other faces, endings or oxygen contents can give very different values."], "caution": "Some of these results are doubtful; see the notes after them.", "substrate": {"formula": "CaTiO3", "space_group": "Pnma", "lattice_lengths_A": [5.444, 7.62, 5.363], "face": "(010)", "cells_in_the_ending": 1, "outer_planes_before_relaxing": "O₂, Ti₂ at 0.3 Å, O₂ at 0.6 Å, Ca₂O₂ at 2.2 Å", "on_the_relaxed_bare_face": "each element's outermost atom lies at a depth of 0.0 Å for O, 0.4 Å for Ti and 2.0 Å for Ca", "hse06_gap_eV": 3.93, "r2scan_rvv10_gap_without_spin_orbit_coupling_eV": 2.82, "spin_orbit_coupling_included": false, "bare_ionisation_energy_eV": 7.66, "bare_electron_affinity_eV": 3.73}, "film": {"formula": "B13C2", "space_group": "R-3m", "lattice_lengths_A": [5.644, 5.644, 12.078], "face": "(01-12)", "cells_in_the_ending": 1, "outer_planes_before_relaxing": "B₃, C at 0.6 Å, B₂ at 1.0 Å, B₃ at 1.5 Å", "on_the_relaxed_bare_face": "each element's outermost atom lies at a depth of 0.0 Å for B and 0.6 Å for C", "note": "The lattice lengths are the unstrained crystal's, and the bare levels the strained film's.", "bare_work_function_eV": 5.31}, "fit": "1 cell of B₁₃C₂(01-12) on 1 of CaTiO₃(010), with [01-1-1] along [001], in 29.2 Å² and 95 atoms; the film is strained by +3.5% and −3.5% in the plane and −0.2% along its normal", "values": {"electron_barrier_eV": 0.18, "hole_barrier_eV": 3.75, "work_of_separation_J_per_m2": 3.52, "shortest_distance_across_A": 1.44, "interface_dipole_eV": 1.4}, "standard_errors": {"work_of_separation_J_per_m2": 0.01, "electron_barrier_eV": 0.21, "hole_barrier_eV": 0.21, "interface_dipole_eV": 0.24}, "definitions": {"electron_barrier_eV": "The substrate's conduction edge less the Fermi level.", "hole_barrier_eV": "The Fermi level less the substrate's valence edge.", "work_of_separation_J_per_m2": "The energy to part the interface into two relaxed slabs, with the film still strained.", "shortest_distance_across_A": "The shortest distance between an atom of the substrate and one of the film.", "interface_dipole_eV": "How far joining raises the film's levels against the substrate's, from where a common vacuum level puts them.", "standard_errors": "Rough allowances for tied endings, a field in a slab, charge in r²SCAN's bands or a semimetal's gap on the k-mesh. They aren't statistical, and leave out the method's own error."}, "search": ["the learned potential PET-MAD, with D3's dispersion, relaxed 48 placings of 6 pairs of endings, and has a work of separation of 3.57 J/m² for this one", "CaTiO₃ ends, before relaxing and in one cell of its face, in O₂, Ti₂ at 0.3 Å, O₂ at 0.6 Å, Ca₂O₂ at 2.2 Å", "B₁₃C₂ ends, before relaxing and in one cell of its face, in B₃, C at 0.6 Å, B₂ at 1.0 Å, B₃ at 1.5 Å"], "other_endings": ["in the same DFT with B₁₃C₂ ending in B₃, B₃ at 1.2 Å, C at 1.6 Å, B₂ at 2.1 Å, which ranks 0.22 J/m² behind: electron barrier 0.31 eV, hole barrier 3.61 eV, dipole +1.13 eV and work of separation 3.53 J/m², with a bare work function of 5.17 eV for B₁₃C₂ and B–O nearest across (its joined cell's furthest atom, of O, moved 0.36 Å; less sure, for charge in r²SCAN's own bands)", "in the same DFT with CaTiO₃ ending in Ca₂O₂, O₂ at 1.6 Å, Ti₂ at 1.9 Å, O₂ at 2.2 Å and B₁₃C₂ ending in B₃, B₃ at 1.2 Å, C at 1.6 Å, B₂ at 2.1 Å, which ranks 1.40 J/m² behind: electron barrier 0.52 eV, hole barrier 3.41 eV, dipole +3.32 eV and work of separation 2.35 J/m², with a bare ionisation energy of 5.26 eV for CaTiO₃, a bare work function of 5.17 eV for B₁₃C₂ and B–O nearest across (its joined cell's furthest atom, of B, moved 1.29 Å; less sure, for a rearranged joined cell)", "another pair of endings ties with the first, in this ranking or in the potential's alone, so its values could have come first"], "bonding": "shortest distance across 1.44 Å (B–O, the film's atom first); contacts within 1.17 times their covalent radii and 0.7 Å of both atoms' shortest: B–O 10.3 per nm² at 1.44–1.50 Å, C–Ti 3.4 per nm² at 2.10 Å, B–Ti 3.4 per nm² at 2.47 Å", "structure": {"cell_A": [[5.363, 0.0, 0.0], [0.0, 5.444, 0.0], [0.0, 0.0, 43.2]], "symbols": "Ca Ca O O O O Ti Ti O O Ca Ca O O O O Ti Ti O O Ca Ca O O O O Ti Ti O O Ca Ca O O O O Ti Ti O O Ca Ca O O O O Ti Ti O O B B B C B B B B B B B C B B B B B B C B B B B B B B C B B B B B B C B B B B B B B C B B B", "substrate_atoms": 50, "positions_from_the_learned_potential_A": [[2.77, 0.26, 7.38], [5.28, 2.98, 7.38], [3.03, 2.59, 7.17], [5.02, 5.31, 7.17], [1.1, 1.6, 8.79], [1.59, 4.32, 8.79], [0.0, 0.05, 9.02], [2.68, 2.78, 9.02], [4.27, 3.81, 9.33], [3.78, 1.09, 9.34], [2.71, 5.23, 11.01], [5.34, 2.51, 11.01], [2.29, 2.82, 10.98], [0.4, 0.1, 10.98], [3.8, 1.14, 12.57], [4.24, 3.86, 12.57], [2.68, 2.72, 12.87], [0.0, 0.0, 12.87], [1.56, 4.3, 13.17], [1.12, 1.58, 13.17], [2.64, 0.22, 14.77], [0.04, 2.95, 14.77], [3.09, 2.62, 14.77], [4.95, 5.34, 14.77], [1.12, 1.58, 16.38], [1.56, 4.3, 16.38], [0.0, 0.0, 16.68], [2.68, 2.72, 16.68], [4.24, 3.86, 16.98], [3.8, 1.14, 16.98], [2.73, 5.22, 18.58], [5.32, 2.5, 18.58], [2.27, 2.82, 18.58], [0.41, 0.1, 18.58], [3.81, 1.15, 20.2], [4.24, 3.85, 20.26], [2.66, 2.7, 20.4], [0.03, 5.44, 20.49], [1.57, 4.28, 20.76], [1.14, 1.58, 20.8], [2.74, 0.18, 22.29], [0.02, 2.95, 22.31], [3.07, 2.53, 22.44], [5.0, 5.39, 22.42], [0.91, 1.81, 24.35], [1.51, 4.26, 23.68], [0.06, 5.41, 24.41], [2.59, 2.85, 24.14], [4.14, 3.82, 24.68], [3.64, 0.94, 24.56], [3.25, 2.14, 36.03], [4.64, 2.95, 35.79], [4.64, 1.33, 35.79], [2.4, 4.86, 35.39], [3.15, 3.57, 35.15], [3.15, 0.7, 35.16], [0.41, 2.14, 34.73], [1.12, 4.86, 34.79], [2.15, 2.14, 34.66], [4.73, 0.71, 34.18], [4.72, 3.57, 34.18], [0.12, 4.86, 33.75], [3.17, 1.26, 33.43], [3.17, 3.02, 33.42], [4.76, 2.13, 33.2], [0.93, 4.86, 32.38], [2.49, 0.31, 32.16], [2.49, 3.97, 32.16], [0.18, 2.14, 31.8], [0.96, 0.82, 31.36], [0.96, 3.45, 31.36], [3.5, 4.86, 30.96], [4.41, 2.13, 30.9], [5.32, 4.86, 30.83], [2.5, 3.45, 30.43], [2.5, 0.83, 30.43], [3.29, 2.14, 29.99], [0.99, 3.96, 29.66], [0.97, 0.3, 29.65], [2.52, 4.86, 29.4], [4.08, 2.16, 28.6], [0.3, 3.01, 28.42], [0.26, 1.24, 28.41], [3.3, 4.87, 27.96], [4.15, 3.57, 27.6], [4.09, 0.74, 27.57], [1.34, 2.12, 27.19], [2.21, 4.89, 27.02], [3.12, 2.18, 27.08], [0.29, 0.71, 26.74], [0.39, 3.53, 26.76], [1.03, 4.87, 26.23], [4.11, 1.34, 25.87], [4.31, 3.07, 25.93], [0.39, 2.08, 25.72]], "relaxed_positions_A": [[2.77, 0.26, 7.38], [5.28, 2.98, 7.38], [3.03, 2.59, 7.17], [5.02, 5.31, 7.17], [1.1, 1.6, 8.79], [1.59, 4.32, 8.79], [0.0, 0.05, 9.02], [2.68, 2.78, 9.02], [4.27, 3.81, 9.33], [3.78, 1.09, 9.34], [2.71, 5.23, 11.01], [5.34, 2.51, 11.01], [2.29, 2.82, 10.98], [0.4, 0.1, 10.98], [3.8, 1.14, 12.57], [4.24, 3.86, 12.57], [2.68, 2.72, 12.87], [0.0, 0.0, 12.87], [1.56, 4.3, 13.17], [1.12, 1.58, 13.17], [2.64, 0.22, 14.77], [0.04, 2.95, 14.77], [3.09, 2.62, 14.77], [4.95, 5.34, 14.77], [1.12, 1.58, 16.38], [1.56, 4.3, 16.38], [0.0, 0.0, 16.68], [2.68, 2.72, 16.68], [4.24, 3.86, 16.98], [3.8, 1.14, 16.98], [2.73, 5.22, 18.58], [5.32, 2.5, 18.58], [2.27, 2.82, 18.58], [0.41, 0.1, 18.58], [3.8, 1.14, 20.2], [4.24, 3.85, 20.26], [2.66, 2.71, 20.42], [0.03, 5.45, 20.51], [1.57, 4.29, 20.77], [1.12, 1.58, 20.79], [2.73, 0.18, 22.3], [0.01, 2.95, 22.3], [3.05, 2.53, 22.45], [5.0, 5.39, 22.44], [0.89, 1.81, 24.33], [1.51, 4.25, 23.69], [0.04, 5.4, 24.43], [2.56, 2.84, 24.17], [4.09, 3.85, 24.67], [3.66, 0.99, 24.59], [3.3, 2.22, 36.06], [4.7, 3.03, 35.82], [4.7, 1.41, 35.82], [2.46, 4.94, 35.42], [3.21, 3.65, 35.18], [3.2, 0.78, 35.19], [0.47, 2.22, 34.76], [1.18, 4.94, 34.83], [2.2, 2.22, 34.69], [4.79, 0.78, 34.22], [4.78, 3.65, 34.21], [0.17, 4.94, 33.78], [3.23, 1.33, 33.46], [3.23, 3.1, 33.46], [4.82, 2.21, 33.23], [0.99, 4.94, 32.41], [2.55, 0.39, 32.19], [2.55, 4.04, 32.19], [0.24, 2.22, 31.83], [1.02, 0.9, 31.39], [1.02, 3.53, 31.39], [3.56, 4.94, 30.99], [4.47, 2.21, 30.93], [5.38, 4.94, 30.87], [2.56, 3.53, 30.46], [2.56, 0.91, 30.46], [3.35, 2.22, 30.02], [1.04, 4.04, 29.67], [1.02, 0.38, 29.67], [2.58, 4.94, 29.44], [4.12, 2.23, 28.62], [0.35, 3.11, 28.42], [0.31, 1.31, 28.43], [3.33, 4.95, 27.98], [4.17, 3.65, 27.6], [4.12, 0.81, 27.58], [1.37, 2.2, 27.17], [2.24, 4.98, 27.03], [3.16, 2.25, 27.09], [0.33, 0.78, 26.74], [0.41, 3.62, 26.73], [1.07, 4.95, 26.2], [4.14, 1.4, 25.89], [4.33, 3.13, 25.93], [0.41, 2.15, 25.71]], "largest_force_eV_per_A": 0.14}, "notes_on_the_results": {"warnings": ["The Fermi level has reached r²SCAN's own conduction band, whose carriers hold it back, so the barriers are less sure. The edges are read just behind the relaxed atoms."]}, "run_times": ["structure search with the learned potential PET-MAD and D3 (95 atoms): 392 s on 16 vCPUs (AMD EPYC).", "r²SCAN+rVV10 potentials and edges of a bulk crystal in our DFT code (20 atoms): 10 s on 16 vCPUs (AMD EPYC).", "HSE06 band edges of a bulk crystal in our DFT code (20 atoms): 12 s on 60 vCPUs (AMD EPYC).", "r²SCAN+rVV10 relaxation of a slab in our DFT code, 7 runs (45 to 95 atoms): 85 to 429 s each on 16 vCPUs (Intel Xeon).", "r²SCAN+rVV10 single point of a slab in our DFT code, 7 runs (45 to 95 atoms): 28 to 168 s each on 16 vCPUs (Intel Xeon)."]}